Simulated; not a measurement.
{"material": "P4₁2₁2 TeO₂(110) on I4/mmm Ca₄P₂O(101)", "family": "junctions of semiconductors and insulators", "design": {"substrate": "Ca4P2O", "film": "TeO2", "fit": 1}, "method": "One abrupt interface between two stoichiometric slabs in vacuum, at 0 K, with the film strained to the substrate. Indices are on the axes of each space group's standard setting. Each crystal was relaxed beforehand in r²SCAN+rVV10 in VASP. The learned potential PET-MAD ranked its faces and endings, and with D3 chose the arrangement, and but for magnetic metals and some other magnets set the film's thinning and inner displacements and each slab's far face, which DFT holds as they are. r²SCAN+rVV10 in our DFT code (PAW, 480 eV, dipole correction) relaxed up to 6 Å on each side of the interface, and the same atoms of each slab alone, for up to three pairs of endings. The values are those of the pair with the highest work of separation less the cost of its two cuts, which is the potential's less what the bare slabs gain in DFT. Band edges are those of the unstrained bulk crystals in HSE06, plus any spin–orbit shift from r²SCAN in VASP, lined up by the atoms' potentials in each slab's middle, and followed to the interface along any field there.", "check_against_measurements": {"summary": "The valence offsets were compared with published measurements on 103 pairs, whatever face was measured, and the conduction offsets on 40, many of them derived from measured gaps. They were 0.91 and 0.93 eV off (root mean square). Half of the valence offsets were within 0.38 eV, but 19 missed by over 1 eV, and the worst by 3.9 eV. Sorted afterwards, those with a face that is said to be made neutral by a partly filled plane, or with a warning of a field, did no better than predicting no change, and those with a gap of over 6 eV were about 1.2 eV off. The work and the dipole are unchecked. About a fifth of the library was added after this comparison: most of its magnets, ordered alloys and semimetals, every crystal of over 24 atoms, and those with Pr, Nd or a noble gas.", "properties": {"valence offset": {"bar": "missed, with a mean error in a change of 0.92 eV, against a bar of 0.35 and 1.76 for predicting no change", "least_change_taken_as_resolved": "0.95 eV"}, "conduction offset": {"bar": "missed, with a mean error in a change of 0.70 eV, against a bar of 0.35 and 1.42 for predicting no change", "least_change_taken_as_resolved": "0.95 eV"}}}, "known_limit": "Our DFT code often warns that a k-mesh, which is shifted off Γ, lacks the crystal's symmetry. For 107 bulk crystals with that warning, the HSE06 gaps were within 0.1 eV of VASP's. Its effect on the slabs is untested.", "warnings": ["Nothing tests how far the two crystals would react in time, or whether this interface could be grown. Other faces, endings or oxygen contents can give very different values."], "caution": "Some of these results are doubtful; see the notes after them.", "substrate": {"formula": "Ca4P2O", "space_group": "I4/mmm", "lattice_lengths_A": [4.483, 4.483, 15.008], "face": "(101)", "cells_in_the_ending": 1, "outer_planes_before_relaxing": "Ca, P at 0.8 Å, Ca at 1.4 Å, P at 2.0 Å", "on_the_relaxed_bare_face": "each element's outermost atom lies at a depth of 0.0 Å for Ca, 0.5 Å for P and 2.9 Å for O", "hse06_gap_eV": 2.04, "r2scan_rvv10_gap_without_spin_orbit_coupling_eV": 1.58, "spin_orbit_coupling_included": false, "bare_ionisation_energy_eV": 3.34, "bare_electron_affinity_eV": 1.3}, "film": {"formula": "TeO2", "space_group": "P4_12_12", "lattice_lengths_A": [4.776, 4.776, 7.6], "face": "(110)", "cells_in_the_ending": 1, "outer_planes_before_relaxing": "Te₂, O₂ at 0.4 Å, O₂ at 1.3 Å, O₂ at 2.0 Å (the cut goes through a plane of Te₄, and leaves it partly filled, with Te₂)", "on_the_relaxed_bare_face": "each element's outermost atom lies at a depth of 0.0 Å for O and 0.4 Å for Te", "note": "The lattice lengths are the unstrained crystal's, and the bare levels the strained film's.", "hse06_gap_eV": 4.13, "r2scan_rvv10_gap_without_spin_orbit_coupling_eV": 3.46, "spin_orbit_coupling_included": true, "bare_ionisation_energy_eV": 6.26, "bare_electron_affinity_eV": 2.13}, "fit": "2 cells of TeO₂(110) on 3 of Ca₄P₂O(101), with [1-1-1] along [1-3-1], in 105.3 Å² and 249 atoms; the film is strained by +3.0% and −0.4% in the plane and −0.4% along its normal", "values": {"valence_offset_eV": -1.94, "conduction_offset_eV": 0.14, "work_of_separation_J_per_m2": 1.85, "shortest_distance_across_A": 2.2, "interface_dipole_eV": 0.98, "alignment": "between types I and II, as the two conduction edges are nearly level"}, "standard_errors": {}, "definitions": {"valence_offset_eV": "The film's valence edge less the substrate's.", "conduction_offset_eV": "The film's conduction edge less the substrate's.", "work_of_separation_J_per_m2": "The energy to part the interface into two relaxed slabs, with the film still strained.", "shortest_distance_across_A": "The shortest distance between an atom of the substrate and one of the film.", "interface_dipole_eV": "How far joining raises the film's levels against the substrate's, from where a common vacuum level puts them."}, "search": ["the learned potential PET-MAD, with D3's dispersion, relaxed 64 placings of 4 pairs of endings, and has a work of separation of 1.93 J/m² for this one", "Ca₄P₂O ends, before relaxing and in one cell of its face, in Ca, P at 0.8 Å, Ca at 1.4 Å, P at 2.0 Å", "TeO₂ ends, before relaxing and in one cell of its face, in Te₂, O₂ at 0.4 Å, O₂ at 1.3 Å, O₂ at 2.0 Å (the cut goes through a plane of Te₄, and leaves it partly filled, with Te₂)", "TeO₂ is chiral, and the search may have laid it in either hand"], "other_endings": ["in the same DFT with Ca₄P₂O ending in CaO, Ca at 0.7 Å, P at 1.6 Å, Ca at 2.1 Å and TeO₂ ending in O, Te₂ at 0.5 Å, O at 0.8 Å, O₂ at 1.7 Å (the cut goes through a plane of TeO₂, and leaves it partly filled, with O), which ranks 0.11 J/m² behind: valence offset −2.93 eV, conduction offset −0.84 eV, dipole +0.81 eV and work of separation 1.81 J/m², with a bare ionisation energy of 2.90 eV for Ca₄P₂O, a bare ionisation energy of 6.64 eV for TeO₂ and O–Ca nearest across (its joined cell's furthest atom, of O, moved 2.91 Å; less sure, for a rearranged joined cell and the start of a reaction or of mixing)", "in the same DFT with TeO₂ ending in O, Te₂ at 0.5 Å, O at 0.8 Å, O₂ at 1.7 Å (the cut goes through a plane of TeO₂, and leaves it partly filled, with O), which ranks 0.11 J/m² behind: valence offset −2.50 eV, conduction offset −0.41 eV, dipole +0.80 eV and work of separation 1.80 J/m², with a bare ionisation energy of 6.64 eV for TeO₂ and O–Ca nearest across (its joined cell's furthest atom, of O, moved 2.29 Å; less sure, for a rearranged joined cell and the start of a reaction or of mixing)"], "bonding": "shortest distance across 2.20 Å (O–Ca, the film's atom first); contacts within 1.17 times their covalent radii and 0.7 Å of both atoms' shortest: O–Ca 16.1 per nm² at 2.20–2.55 Å, Te–P 2.8 per nm² at 2.45–2.51 Å", "structure": {"cell_A": [[-6.724, -7.832, 0.0], [6.724, -7.832, 0.0], [0.0, 0.0, 56.0]], "symbols": "Ca O Ca P Ca P Ca Ca O Ca P Ca P Ca Ca O Ca P Ca P Ca Ca O Ca P Ca P Ca Ca O Ca P Ca P Ca Ca O Ca P Ca P Ca Ca O Ca P Ca P Ca Ca O Ca P Ca P Ca Ca O Ca P Ca P Ca Ca O Ca P Ca P Ca Ca O Ca P Ca P Ca Ca O Ca P Ca P Ca Ca O Ca P Ca P Ca Ca O Ca P Ca P Ca Ca O Ca P Ca P Ca Te Te O O O O O O O O Te Te Te Te O O O O O O O O Te Te Te Te O O O O O O O O Te Te Te Te O O O O O O O O Te Te Te Te O O O O O O O O Te Te Te Te O O O O O O O O Te Te Te Te O O O O O O O O Te Te Te Te O O O O O O O O Te Te Te Te O O O O O O O O Te Te Te Te O O O O O O O O Te Te Te Te O O O O O O O O Te Te Te Te O O O O O O O O Te Te", "substrate_atoms": 105, "positions_from_the_learned_potential_A": [[-0.01, -1.57, 6.92], [4.48, -8.83, 7.02], [-0.01, -6.87, 8.14], [-0.0, -4.04, 8.63], [4.48, -10.08, 8.98], [-0.01, -0.09, 9.69], [-2.24, -5.15, 10.55], [-0.0, -2.65, 11.23], [-2.24, -2.64, 11.23], [4.48, -8.04, 11.96], [0.0, -5.3, 12.78], [-2.24, -3.34, 13.37], [0.0, -1.39, 13.95], [-2.24, -6.47, 14.77], [0.0, -3.98, 15.51], [-2.24, -3.98, 15.51], [4.48, -9.32, 16.26], [-0.0, -6.58, 17.08], [-2.24, -4.62, 17.66], [-0.0, -2.67, 18.24], [-2.24, -7.76, 19.06], [0.0, -5.27, 19.81], [-2.24, -5.27, 19.81], [-2.24, -2.77, 20.55], [4.48, -7.86, 21.37], [-2.24, -5.91, 21.96], [-0.01, -3.95, 22.44], [-0.0, -1.23, 23.28], [0.03, -6.55, 24.14], [-2.22, -6.3, 24.19], [-2.11, -4.03, 24.87], [4.54, -9.1, 25.34], [-2.32, -7.53, 26.18], [0.19, -5.07, 26.79], [0.5, -2.63, 28.93], [-2.25, -9.4, 6.92], [-4.49, -8.83, 7.02], [4.48, -6.87, 8.14], [-2.24, -11.87, 8.63], [-4.48, -10.08, 8.98], [-2.25, -7.92, 9.69], [2.24, -5.15, 10.55], [-2.24, -10.48, 11.23], [2.24, -2.64, 11.23], [-4.48, -8.04, 11.96], [4.48, -5.3, 12.78], [2.24, -3.34, 13.37], [-2.24, -9.22, 13.95], [2.24, -6.47, 14.77], [-2.24, -11.81, 15.51], [2.24, -3.98, 15.51], [-4.48, -9.32, 16.26], [4.48, -6.58, 17.08], [2.24, -4.62, 17.66], [-2.24, -10.5, 18.24], [2.24, -7.76, 19.06], [4.48, -5.27, 19.81], [2.24, -5.27, 19.81], [2.24, -2.77, 20.55], [-4.48, -7.86, 21.37], [2.24, -5.91, 21.96], [-2.24, -11.79, 22.41], [-2.25, -9.1, 23.25], [4.46, -6.55, 24.17], [2.24, -6.56, 24.13], [2.26, -4.03, 24.78], [-4.5, -9.11, 25.09], [2.1, -7.84, 26.42], [-2.24, -12.72, 26.64], [-2.54, -10.34, 28.59], [2.24, -9.4, 6.92], [-0.01, -8.83, 7.02], [-4.49, -6.87, 8.14], [2.24, -11.87, 8.63], [-0.0, -10.08, 8.98], [2.24, -7.92, 9.69], [0.0, -12.98, 10.55], [2.24, -10.48, 11.23], [0.0, -10.48, 11.23], [-0.0, -8.04, 11.96], [-4.48, -5.3, 12.78], [-0.0, -11.17, 13.37], [2.24, -9.22, 13.95], [0.0, -14.31, 14.77], [2.24, -11.81, 15.51], [-0.0, -11.81, 15.51], [-0.0, -9.32, 16.26], [-4.48, -6.58, 17.08], [0.0, -12.46, 17.66], [2.24, -10.5, 18.24], [0.0, -15.59, 19.06], [-4.48, -5.27, 19.81], [-0.0, -13.1, 19.81], [-0.0, -10.61, 20.55], [-0.0, -7.86, 21.37], [0.0, -13.74, 21.96], [2.24, -11.75, 22.47], [2.25, -9.01, 23.31], [-4.48, -6.49, 24.08], [0.0, -14.18, 24.19], [-0.06, -11.87, 24.86], [-0.1, -9.14, 25.31], [0.1, -15.34, 26.27], [-4.38, -5.32, 26.91], [3.03, -11.07, 29.1], [-4.99, -9.4, 48.62], [-1.44, -3.12, 48.61], [0.7, -10.95, 48.32], [-3.46, -10.38, 49.08], [5.35, -9.42, 47.53], [-1.88, -4.51, 47.47], [1.3, -13.84, 46.83], [-4.54, -8.94, 46.82], [6.5, -7.88, 45.67], [-2.87, -6.84, 46.09], [-4.93, -7.29, 45.66], [5.32, -9.32, 45.41], [-1.71, -5.47, 45.52], [1.8, -3.61, 45.27], [-2.95, -4.15, 44.92], [-0.27, -2.97, 45.2], [-4.54, -10.0, 44.09], [1.26, -12.85, 44.11], [-1.97, -6.14, 43.51], [5.59, -9.0, 43.34], [-3.6, -7.99, 42.46], [0.48, -14.85, 42.48], [5.16, -7.5, 42.25], [-4.74, -9.46, 42.06], [1.61, -13.38, 42.07], [-1.56, -3.59, 41.88], [0.48, -11.91, 41.67], [-3.6, -10.92, 41.66], [-1.15, -2.13, 40.74], [-1.96, -5.06, 40.75], [1.39, -13.87, 40.03], [-4.53, -8.98, 40.02], [6.48, -7.99, 39.1], [-2.88, -7.01, 39.12], [-4.92, -7.5, 38.89], [-1.38, -1.63, 38.7], [-1.75, -5.55, 38.71], [1.8, -3.59, 38.52], [-2.88, -4.08, 38.31], [-0.24, -3.09, 38.29], [-4.51, -9.96, 37.38], [1.4, -12.89, 37.39], [-1.97, -6.04, 36.67], [5.56, -8.98, 36.65], [-3.6, -7.99, 35.74], [0.48, -14.85, 35.76], [5.16, -7.5, 35.53], [-4.74, -9.46, 35.34], [1.61, -13.38, 35.35], [-1.56, -3.59, 35.16], [0.48, -11.91, 34.94], [-3.6, -10.92, 34.93], [-1.06, -2.21, 33.91], [-1.99, -4.99, 33.99], [1.36, -13.81, 33.31], [-4.46, -8.87, 33.31], [6.38, -7.74, 32.7], [-2.97, -6.88, 32.25], [-4.97, -7.44, 32.19], [5.35, -9.24, 32.05], [-1.66, -5.51, 31.88], [1.9, -3.53, 31.57], [-2.67, -4.0, 31.4], [0.22, -2.01, 31.29], [-4.14, -10.24, 30.2], [1.6, -12.55, 30.41], [-1.85, -6.12, 29.85], [-1.67, -2.12, 29.05], [-3.15, -8.25, 28.13], [-5.96, -8.12, 28.36], [4.57, -8.19, 28.57], [-4.46, -6.97, 28.74], [1.74, -9.4, 48.62], [-1.44, -10.95, 48.61], [0.7, -3.12, 48.32], [3.26, -10.38, 49.08], [-1.37, -9.42, 47.53], [-1.88, -12.34, 47.47], [1.3, -6.0, 46.83], [2.18, -8.94, 46.82], [-0.22, -7.88, 45.67], [3.86, -6.84, 46.09], [1.8, -7.29, 45.66], [-1.41, -9.32, 45.41], [-1.71, -13.31, 45.52], [1.8, -11.44, 45.27], [-2.95, -11.98, 44.92], [-0.27, -10.81, 45.2], [2.19, -10.0, 44.09], [1.26, -5.02, 44.11], [4.76, -6.14, 43.51], [-1.14, -9.0, 43.34], [3.12, -7.99, 42.46], [0.48, -7.01, 42.48], [-1.56, -7.5, 42.25], [1.99, -9.46, 42.06], [1.61, -5.55, 42.07], [-1.56, -11.42, 41.88], [0.48, -4.08, 41.67], [3.12, -10.92, 41.66], [-1.15, -9.96, 40.74], [-1.96, -12.89, 40.75], [1.39, -6.04, 40.03], [2.2, -8.98, 40.02], [-0.24, -7.99, 39.1], [3.84, -7.01, 39.12], [1.8, -7.5, 38.89], [-1.38, -9.46, 38.7], [-1.75, -13.38, 38.71], [1.8, -11.42, 38.52], [-2.88, -11.91, 38.31], [-0.24, -10.92, 38.29], [2.21, -9.96, 37.38], [1.4, -5.06, 37.39], [4.76, -6.04, 36.67], [-1.16, -8.98, 36.65], [3.12, -7.99, 35.74], [0.48, -7.01, 35.76], [-1.56, -7.5, 35.53], [1.99, -9.46, 35.34], [1.61, -5.55, 35.35], [-1.56, -11.42, 35.16], [0.48, -4.08, 34.94], [3.12, -10.92, 34.93], [-1.13, -9.94, 34.06], [-2.0, -12.73, 33.84], [1.32, -6.08, 33.29], [2.18, -9.02, 33.36], [-0.22, -8.07, 32.39], [3.82, -7.08, 32.83], [1.82, -7.56, 32.16], [-1.4, -9.47, 31.99], [4.92, -5.77, 32.0], [1.69, -11.37, 31.85], [3.53, -4.77, 31.16], [-0.35, -11.02, 31.65], [2.12, -9.88, 30.82], [0.74, -4.44, 30.46], [4.72, -7.55, 30.4], [-1.19, -9.04, 29.96], [2.8, -8.77, 28.34], [0.91, -7.08, 29.86], [-0.65, -7.36, 28.99], [2.43, -5.19, 28.0]], "relaxed_positions_A": [[-0.01, -1.57, 6.92], [4.48, -8.83, 7.02], [-0.01, -6.87, 8.14], [-0.0, -4.04, 8.63], [4.48, -10.08, 8.98], [-0.01, -0.09, 9.69], [-2.24, -5.15, 10.55], [0.0, -2.65, 11.23], [-2.24, -2.64, 11.23], [4.48, -8.04, 11.96], [0.0, -5.3, 12.78], [-2.24, -3.34, 13.37], [0.0, -1.39, 13.95], [-2.24, -6.47, 14.77], [0.0, -3.98, 15.51], [-2.24, -3.98, 15.51], [4.48, -9.32, 16.26], [0.0, -6.58, 17.08], [-2.24, -4.62, 17.66], [0.0, -2.67, 18.24], [-2.24, -7.76, 19.06], [0.0, -5.27, 19.81], [-2.24, -5.27, 19.81], [-2.24, -2.77, 20.55], [4.48, -7.86, 21.37], [-2.24, -5.91, 21.96], [-0.01, -3.96, 22.47], [-0.13, -1.21, 23.19], [0.03, -6.55, 24.15], [-2.22, -6.29, 24.25], [-2.08, -4.01, 24.83], [4.51, -9.07, 25.34], [-2.36, -7.69, 26.21], [0.36, -5.11, 26.79], [0.44, -2.96, 29.01], [-2.25, -9.4, 6.92], [-4.49, -8.83, 7.02], [4.48, -6.87, 8.14], [-2.24, -11.87, 8.63], [-4.48, -10.08, 8.98], [-2.25, -7.92, 9.69], [2.24, -5.15, 10.55], [-2.24, -10.48, 11.23], [2.24, -2.64, 11.23], [-4.48, -8.04, 11.96], [4.48, -5.3, 12.78], [2.24, -3.34, 13.37], [-2.24, -9.22, 13.95], [2.24, -6.47, 14.77], [-2.24, -11.81, 15.51], [2.24, -3.98, 15.51], [-4.48, -9.32, 16.26], [4.48, -6.58, 17.08], [2.24, -4.62, 17.66], [-2.24, -10.5, 18.24], [2.24, -7.76, 19.06], [4.48, -5.27, 19.81], [2.24, -5.27, 19.81], [2.24, -2.77, 20.55], [-4.48, -7.86, 21.37], [2.24, -5.91, 21.96], [-2.24, -11.81, 22.43], [-2.17, -9.09, 23.13], [4.44, -6.5, 24.2], [2.24, -6.56, 24.12], [2.25, -4.05, 24.71], [-4.52, -9.09, 24.83], [1.99, -7.96, 26.52], [-2.22, -12.49, 26.64], [-2.55, -10.51, 29.17], [2.24, -9.4, 6.92], [-0.01, -8.83, 7.02], [-4.49, -6.87, 8.14], [2.24, -11.87, 8.63], [-0.0, -10.08, 8.98], [2.24, -7.92, 9.69], [0.0, -12.98, 10.55], [2.24, -10.48, 11.23], [0.0, -10.48, 11.23], [0.0, -8.04, 11.96], [-4.48, -5.3, 12.78], [0.0, -11.17, 13.37], [2.24, -9.22, 13.95], [0.0, -14.31, 14.77], [2.24, -11.81, 15.51], [0.0, -11.81, 15.51], [0.0, -9.32, 16.26], [-4.48, -6.58, 17.08], [0.0, -12.46, 17.66], [2.24, -10.5, 18.24], [0.0, -15.59, 19.06], [-4.48, -5.27, 19.81], [0.0, -13.1, 19.81], [0.0, -10.61, 20.55], [0.0, -7.86, 21.37], [0.0, -13.74, 21.96], [2.25, -11.76, 22.51], [2.26, -8.99, 23.31], [-4.47, -6.41, 24.11], [-0.01, -14.17, 24.2], [-0.09, -11.85, 24.72], [-0.13, -9.14, 25.23], [0.07, -15.36, 26.23], [-4.45, -5.64, 27.06], [2.95, -11.34, 29.24], [-4.94, -9.11, 48.77], [-1.4, -2.83, 48.77], [0.74, -10.66, 48.47], [-3.42, -10.09, 49.23], [5.4, -9.13, 47.68], [-1.84, -4.22, 47.62], [1.34, -13.54, 46.98], [-4.5, -8.65, 46.97], [6.55, -7.59, 45.83], [-2.82, -6.55, 46.24], [-4.89, -7.0, 45.81], [5.36, -9.02, 45.56], [-1.67, -5.18, 45.67], [1.84, -3.32, 45.42], [-2.9, -3.86, 45.07], [-0.22, -2.68, 45.35], [-4.49, -9.71, 44.24], [1.3, -12.56, 44.26], [-1.92, -5.85, 43.66], [5.63, -8.71, 43.49], [-3.56, -7.7, 42.61], [0.52, -14.55, 42.63], [5.21, -7.21, 42.4], [-4.7, -9.16, 42.22], [1.66, -13.09, 42.22], [-1.52, -3.29, 42.03], [0.52, -11.62, 41.82], [-3.56, -10.63, 41.81], [-1.11, -1.83, 40.89], [-1.92, -4.77, 40.9], [1.44, -13.58, 40.18], [-4.48, -8.69, 40.17], [6.52, -7.7, 39.25], [-2.84, -6.72, 39.27], [-4.88, -7.21, 39.04], [-1.33, -1.33, 38.85], [-1.7, -5.26, 38.86], [1.84, -3.29, 38.67], [-2.84, -3.78, 38.46], [-0.2, -2.8, 38.44], [-4.47, -9.67, 37.53], [1.45, -12.6, 37.54], [-1.92, -5.75, 36.82], [5.6, -8.69, 36.8], [-3.56, -7.7, 35.89], [0.52, -14.55, 35.91], [5.21, -7.21, 35.68], [-4.7, -9.16, 35.49], [1.66, -13.09, 35.5], [-1.52, -3.29, 35.31], [0.52, -11.62, 35.09], [-3.56, -10.63, 35.08], [-1.05, -1.9, 34.16], [-1.96, -4.71, 34.13], [1.31, -13.6, 33.5], [-4.5, -8.61, 33.44], [6.44, -7.61, 32.53], [-2.91, -6.64, 32.54], [-4.94, -7.15, 32.32], [5.25, -9.01, 32.04], [-1.66, -5.28, 32.1], [1.75, -3.24, 31.78], [-2.76, -3.86, 31.56], [-0.1, -2.35, 31.4], [-4.41, -9.97, 30.36], [1.49, -12.54, 30.79], [-1.81, -5.97, 30.08], [-1.7, -2.65, 28.63], [-3.23, -8.64, 28.06], [-6.02, -8.55, 28.15], [4.59, -8.69, 28.33], [-4.57, -7.44, 28.72], [1.78, -9.11, 48.77], [-1.4, -10.66, 48.77], [0.74, -2.83, 48.47], [3.31, -10.09, 49.23], [-1.33, -9.13, 47.68], [-1.84, -12.05, 47.62], [1.34, -5.71, 46.98], [2.23, -8.65, 46.97], [-0.18, -7.59, 45.83], [3.9, -6.55, 46.24], [1.84, -7.0, 45.81], [-1.36, -9.02, 45.56], [-1.67, -13.01, 45.67], [1.84, -11.15, 45.42], [-2.9, -11.69, 45.07], [-0.22, -10.51, 45.35], [2.23, -9.71, 44.24], [1.3, -4.73, 44.26], [4.8, -5.85, 43.66], [-1.1, -8.71, 43.49], [3.16, -7.7, 42.61], [0.52, -6.72, 42.63], [-1.52, -7.21, 42.4], [2.03, -9.16, 42.22], [1.66, -5.26, 42.22], [-1.52, -11.12, 42.03], [0.52, -3.78, 41.82], [3.16, -10.63, 41.81], [-1.11, -9.67, 40.89], [-1.92, -12.6, 40.9], [1.44, -5.75, 40.18], [2.24, -8.69, 40.17], [-0.2, -7.7, 39.25], [3.89, -6.72, 39.27], [1.85, -7.21, 39.04], [-1.33, -9.16, 38.85], [-1.7, -13.09, 38.86], [1.84, -11.12, 38.67], [-2.84, -11.62, 38.46], [-0.2, -10.63, 38.44], [2.26, -9.67, 37.53], [1.45, -4.77, 37.54], [4.8, -5.75, 36.82], [-1.12, -8.69, 36.8], [3.16, -7.7, 35.89], [0.52, -6.72, 35.91], [-1.52, -7.21, 35.68], [2.03, -9.16, 35.49], [1.66, -5.26, 35.5], [-1.52, -11.12, 35.31], [0.52, -3.78, 35.09], [3.16, -10.63, 35.08], [-1.08, -9.64, 34.26], [-1.95, -12.45, 33.97], [1.39, -5.79, 33.45], [2.28, -8.6, 33.49], [-0.21, -7.77, 32.53], [3.89, -6.62, 32.48], [1.82, -7.22, 32.28], [-1.37, -9.21, 32.19], [5.09, -5.22, 32.13], [1.79, -11.19, 32.06], [3.91, -4.04, 31.27], [-0.3, -10.75, 31.91], [2.18, -9.85, 30.86], [1.06, -4.56, 30.7], [5.01, -8.2, 30.23], [-1.28, -8.86, 30.16], [2.77, -9.1, 28.27], [0.92, -7.12, 29.65], [-0.79, -7.24, 29.09], [2.56, -5.28, 28.0]], "largest_force_eV_per_A": 0.079}, "notes_on_the_results": {"warnings": ["TeO₂'s bare levels, and so the dipole, are those of its partly filled plane, and may be far from a real surface's. So may the line-up, where the crystals hardly bond.", "The joined cell has rearranged, moving an atom of Ca in Ca₄P₂O by 2.0 Å and an atom of O in TeO₂ by 2.5 Å, and another search could end elsewhere.", "The crystals have begun to react or mix, and the values include that. These atoms have lost at least half of their shortest bonds to their own crystal, and are bonded to the other: 3 Ca of Ca₄P₂O (from P to O), 4 O of TeO₂ (from Te to Ca) and 1 Te of TeO₂ (from O to P)."]}, "run_times": ["structure search with the learned potential PET-MAD and D3 (249 atoms): 1,442 s on 16 vCPUs (AMD EPYC).", "r²SCAN+rVV10 potentials and edges of a bulk crystal in our DFT code, 2 runs (7 to 12 atoms): 5 s each on 16 vCPUs (AMD EPYC).", "HSE06 band edges of a bulk crystal in our DFT code, 2 runs (7 to 12 atoms): 6 to 10 s each on 16 vCPUs (AMD EPYC).", "r²SCAN+rVV10 relaxation of a slab in our DFT code, 8 runs (105 to 249 atoms): 54 to 3,778 s each on 16 vCPUs (AMD EPYC, Intel Xeon).", "r²SCAN+rVV10 single point of a slab in our DFT code, 7 runs (105 to 249 atoms): 42 to 305 s each on 16 vCPUs (AMD EPYC, Intel Xeon)."]}